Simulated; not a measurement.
{"formula": "MgRh3(SO4)6", "space_group": "R3", "property": "orbital make-up of the electronic states", "method": {"name": "r²SCAN, with Löwdin's projections of the states", "program": "our DFT code", "known_error": "In our tests on 61 crystals, our DFT code and VASP agreed within 0.05 eV on a centre and 1 point on a share nine times in ten, but another choice of orbitals often changes a share by 10 to 60% of itself, and typically moves a centre by 0.1 eV, or by 0.3 for an early metal's d and 0.7 for a metal's p."}, "notes": ["Our DFT code projects the states on free atoms' orbitals, made orthogonal by Löwdin's method, and our own script averages over energy, so counts and shares are approximate.", "A shell's centre is the mean energy of the middle 80% of its filled states, over all its element's atoms, and its marks are the means around their 10% and 90% points. Its count includes its share of the bonds, so a formally empty shell has one too.", "What a shell has below the lowest energy that is counted, as in the 2s bands of N, O and F, is left out, so its count can be short.", "Energies are from the Fermi level, and states are counted down to −12 eV. A shell may have gaps between its marks, so its centre is a mean and needn't be a level. Weight in a distant band can pull a mark far out, and the centre too.", "Densities of states are of both spins, and are converged to about 5%, except beside narrow peaks and in dips. Those at the Fermi level are averaged over about 0.1 eV, so beside a steep edge they take in its tail.", "The rest of the states lies in shells that aren't named, such as most elements' outer s, or in no orbital, as between the atoms. Most metals' empty p shells aren't projected on, so their neighbours' counts and shares take in part of that weight.", "The remaining notes are on the crystal's structure and ground state.", "Without a U, r²SCAN can turn an insulating oxide or halide with moments into a metal.", "r²SCAN can give a metal moments that are too large, or that the real one lacks, and can choose the wrong order."], "caution": "The crystal's structure or ground state is in some doubt; see the notes after the results.", "values": {"filled_shells": {"Rh 4d": {"electrons_per_atom": 7.2, "centre_eV": -2.36, "lower_mark_eV": -7.3, "upper_mark_eV": -0.3}, "S 3p": {"electrons_per_atom": 1.2, "centre_eV": -7.26, "lower_mark_eV": -8.5, "upper_mark_eV": -3.6}, "O 2p": {"electrons_per_atom": 4.8, "centre_eV": -4.1, "lower_mark_eV": -8.4, "upper_mark_eV": -1.3}}, "states_at_the_fermi_level_per_eV_per_atom": 0.3, "mean_states_per_eV_per_atom_in_ranges_from_the_fermi_level": {"−1.5 to 0 eV": 0.45, "−0.3 to 0 eV": 0.45, "0 to 0.3 eV": 0.098, "0 to 1.5 eV": 0.02}, "shares_at_the_fermi_level_percent": {"Rh 4d": 55, "O 2p": 43, "the rest": 2}, "states_at_the_fermi_level_per_eV_per_atom_of_its_element": {"Rh 4d": 1.86, "S 3p": 0.008, "O 2p": 0.18}}, "structure": {"cell": {"a": 8.114, "c": 22.311}, "sites": [["Mg", "3a", 0, 0, 0.0001], ["Rh", "3a", 0, 0, 0.2059], ["Rh", "3a", 0, 0, 0.5134], ["Rh", "3a", 0, 0, 0.7146], ["S", "9b", 0.0394, 0.3707, 0.2745], ["S", "9b", 0.0434, 0.6686, 0.7766], ["O", "9b", 0.0098, 0.8023, 0.054], ["O", "9b", 0.0549, 0.2228, 0.9448], ["O", "9b", 0.0939, 0.2331, 0.5622], ["O", "9b", 0.0962, 0.5369, 0.9251], ["O", "9b", 0.1227, 0.4525, 0.3336], ["O", "9b", 0.1689, 0.7168, 0.4381], ["O", "9b", 0.191, 0.764, 0.8246], ["O", "9b", 0.1956, 0.7615, 0.1274]], "relaxed_in": "r²SCAN", "starting_structure": "a guess, made by putting other elements into another crystal's structure, and relaxing or resizing it with learned potentials"}, "ground_state": {"method": "r²SCAN", "program": "our DFT code", "energy_above_hull_meV_per_atom": 0, "magnetic_order": "ferromagnetic", "kind_of_order_is_decided_in_this_method": false}, "notes_on_the_results": {"notes": ["Within 1.5 eV of the Fermi level the density of states, per eV and atom and averaged over about 0.1 eV, is highest (0.99) at the lower end of that range. Within 1.5 eV of the Fermi level it is lowest (0.000) at +1.05 eV.", "The remaining notes are on the crystal's structure and ground state.", "The magnetic order is undecided, since the lowest states are too close to rank with confidence.", "The Rh ions lie on a symmetry axis and, by a rough count from the net moment, may have their d level partly filled. Uniform strains that split it led to no clearly lower state, but no run started from a Jahn–Teller distortion that alternates from ion to ion. So r²SCAN could have missed a gap that needs such a distortion, or an order of the orbitals or charges.", "The ground state's Fermi level lies less than 0.1 eV below a gap of about 1.9 eV, with 1 hole between them for every 34 atoms. A functional without exact exchange, or a high symmetry, can spread out a carrier that the real crystal traps."]}, "run_times": {"this_property": ["Our DFT code, r²SCAN single point with density of states (34 atoms, 6×6×6 k-mesh, 10×10×10 k-mesh for the density of states, spin-polarised): 8.5 min on 16 vCPUs (AMD EPYC)."]}}